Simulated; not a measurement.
{"material": "I4/mcm V₅Si₃(100) on Pa-3 MgSe₂(100)", "family": "metals on semiconductors and insulators", "design": {"substrate": "MgSe2", "film": "V5Si3", "fit": 1}, "method": "One abrupt interface between two stoichiometric slabs in vacuum, at 0 K, with the film strained to the substrate. Indices are on the axes of each space group's standard setting. Each crystal was relaxed beforehand in r²SCAN+rVV10 in VASP. The learned potential PET-MAD ranked its faces and endings, and with D3 chose the arrangement, and but for magnetic metals and some other magnets set the film's thinning and inner displacements and each slab's far face, which DFT holds as they are. r²SCAN+rVV10 in our DFT code (PAW, 480 eV, dipole correction) relaxed up to 6 Å on each side of the interface, and the same atoms of each slab alone, for up to three pairs of endings. The values are those of the pair with the highest work of separation less the cost of its two cuts, which is the potential's less what the bare slabs gain in DFT. Band edges are those of the unstrained bulk crystals in HSE06, plus any spin–orbit shift from r²SCAN in VASP, lined up by the atoms' potentials in each slab's middle, and followed to the interface along any field there.", "check_against_measurements": {"summary": "The barriers were compared with published measurements on 249 pairs, whatever face was measured and with a pair's two barriers related by its measured gap, and were 0.45 eV off for electrons and 0.53 for holes (root mean square), with the largest misses on wide gaps. Their differences between two substrates under one metal beat predicting none, though for electrons only narrowly without the gaps of over 5 eV, but those between two metals on one substrate didn't: they were 0.44 eV off against 0.38, though 70% of those measured at 0.2 eV or more had the right sign. The works were compared with those of 62 pairs, mostly from liquid drops on ceramics or glass and then raised by 28% (the median by which the solid metals' calculated surface energies exceed their liquids' measured surface tensions), and were 0.76 J/m² too high on average, most of all on nitrides, SiC and diamond, and their differences were worse than predicting none (1.04 against 0.54 J/m²). The dipole is unchecked. Where two metals' barriers were calculated to differ by 0.65 eV or more, the measured difference was typically a third of that, so a ranking of metals is the calculation's, and may not hold in real contacts. The 25 electron barriers that were calculated at 0.6 eV or less, with 1.5 eV or more for holes, were 0.5 eV too low on average. About a fifth of the library was added after this comparison: most of its magnets, ordered alloys and semimetals, every crystal of over 24 atoms, and those with Pr, Nd or a noble gas. Eleven electron barriers with those metals, seven of them Cr's, were then 0.77 eV off, or 0.43 without Cr on BN, which was 2.2 eV too low. Three more were stopped unfinished.", "properties": {"electron barrier": {"bar": "missed, with an error in a change of substrate of 0.63 eV, against a bar of 0.40 and 1.31 for predicting no change", "least_change_taken_as_resolved": "0.65 eV"}, "hole barrier": {"bar": "missed, with an error in a change of substrate of 0.80 eV, against a bar of 0.40 and 1.71 for predicting no change", "least_change_taken_as_resolved": "0.8 eV"}}, "failed": {"a barrier's change between two metals on one substrate": "an error of 0.44 eV, against a bar of 0.40 and 0.38 for predicting no change", "work of separation": "an error in a change of 1.04 J/m², against a bar of 0.45 and 0.54 for predicting no change"}}, "known_limit": "Against measurements of liquid metals on crystals with a gap, this method's works of separation did worse than predicting no change. They are those of ideal, clean faces, and can be many times the measured ones, above all on diamond, SiC and nitrides.", "warnings": ["Nothing tests how far the two crystals would react in time, or whether this interface could be grown. Other faces, endings or oxygen contents can give very different values."], "caution": "Some of these results are doubtful; see the notes after them.", "substrate": {"formula": "MgSe2", "space_group": "Pa-3", "lattice_lengths_A": [6.441, 6.441, 6.441], "face": "(100)", "cells_in_the_ending": 1, "outer_planes_before_relaxing": "Se₂, Mg₂ at 0.7 Å, Se₂ at 1.4 Å", "on_the_relaxed_bare_face": "each element's outermost atom lies at a depth of 0.0 Å for Se and 0.9 Å for Mg", "hse06_gap_eV": 2.67, "r2scan_rvv10_gap_without_spin_orbit_coupling_eV": 2.09, "spin_orbit_coupling_included": true, "bare_ionisation_energy_eV": 5.95, "bare_electron_affinity_eV": 3.29}, "film": {"formula": "V5Si3", "space_group": "I4/mcm", "lattice_lengths_A": [9.34, 9.34, 4.69], "face": "(100)", "cells_in_the_ending": 1, "outer_planes_before_relaxing": "V₂, V₂ at 0.5 Å, Si₂ at 1.0 Å, V₂ at 1.9 Å", "on_the_relaxed_bare_face": "each element's outermost atom lies at a depth of 0.0 Å for V and 0.7 Å for Si", "note": "The lattice lengths are the unstrained crystal's, and the bare levels the strained film's.", "bare_work_function_eV": 3.82}, "fit": "2 cells of V₅Si₃(100) on 2 of MgSe₂(100), with [001] along [011], in 83.0 Å² and 168 atoms; the film is strained by −2.5% and −2.9% in the plane and +1.5% along its normal", "values": {"electron_barrier_eV": 0.94, "hole_barrier_eV": 1.73, "work_of_separation_J_per_m2": 3.06, "shortest_distance_across_A": 2.4, "interface_dipole_eV": -0.41}, "standard_errors": {}, "definitions": {"electron_barrier_eV": "The substrate's conduction edge less the Fermi level.", "hole_barrier_eV": "The Fermi level less the substrate's valence edge.", "work_of_separation_J_per_m2": "The energy to part the interface into two relaxed slabs, with the film still strained.", "shortest_distance_across_A": "The shortest distance between an atom of the substrate and one of the film.", "interface_dipole_eV": "How far joining raises the film's levels against the substrate's, from where a common vacuum level puts them."}, "search": ["the learned potential PET-MAD, with D3's dispersion, relaxed 30 placings of 3 pairs of endings, and has a work of separation of 3.46 J/m² for this one", "MgSe₂ ends, before relaxing and in one cell of its face, in Se₂, Mg₂ at 0.7 Å, Se₂ at 1.4 Å", "V₅Si₃ ends, before relaxing and in one cell of its face, in V₂, V₂ at 0.5 Å, Si₂ at 1.0 Å, V₂ at 1.9 Å"], "other_endings": ["in the same DFT with V₅Si₃ ending in V₂, Si₂ at 1.0 Å, V₂ at 1.9 Å, V₂Si₂ at 2.6 Å, which ranks 0.66 J/m² behind: electron barrier 1.26 eV, hole barrier 1.41 eV, dipole −0.95 eV and work of separation 2.27 J/m², with a bare work function of 3.59 eV for V₅Si₃ and V–Se nearest across (its joined cell's furthest atom, of Se, moved 2.18 Å; less sure, for a rearranged joined cell and the start of a reaction or of mixing)"], "bonding": "shortest distance across 2.40 Å (V–Se, the film's atom first); contacts within 1.17 times their covalent radii and 0.7 Å of both atoms' shortest: V–Se 31.3 per nm² at 2.40–3.15 Å, V–Mg 3.6 per nm² at 3.04–3.32 Å", "structure": {"cell_A": [[6.441, 6.441, 0.0], [-6.441, 6.441, 0.0], [0.0, 0.0, 46.08]], "symbols": "Se Se Mg Mg Se Se Se Se Mg Mg Se Se Se Se Mg Mg Se Se Se Se Mg Mg Se Se Se Se Mg Mg Se Se Se Se Mg Mg Se Se Se Se Mg Mg Se Se Se Se Mg Mg Se Se Se Se Mg Mg Se Se Se Se Mg Mg Se Se Se Se Mg Mg Se Se Se Se Mg Mg Se Se Si Si V V V V Si Si V V Si Si V V V V Si Si V V V V Si Si V V Si Si V V V V Si Si V V V V Si Si V V Si Si V V V V Si Si V V V V Si Si V V Si Si V V V V Si Si V V V V Si Si V V Si Si V V V V Si Si V V V V Si Si V V Si Si V V V V", "substrate_atoms": 72, "positions_from_the_learned_potential_A": [[3.93, 4.03, 6.83], [-0.71, 7.25, 6.83], [-0.12, 3.25, 7.76], [-3.1, 6.47, 7.76], [2.53, 2.61, 8.15], [0.69, 5.83, 8.15], [3.93, 5.73, 10.18], [-0.71, 8.95, 10.18], [-6.41, 6.42, 10.78], [3.18, 3.2, 10.78], [-3.91, 7.13, 11.5], [0.69, 3.91, 11.5], [3.91, 3.91, 13.35], [-0.69, 7.13, 13.35], [0.0, 3.22, 14.04], [-3.22, 6.44, 14.04], [2.53, 2.53, 14.72], [0.69, 5.76, 14.72], [3.91, 5.76, 16.57], [-0.69, 8.98, 16.57], [0.0, 0.0, 17.26], [3.22, 3.22, 17.26], [-3.91, 7.13, 17.94], [0.69, 3.91, 17.94], [3.86, 3.97, 19.83], [-0.68, 7.09, 19.71], [0.01, 3.18, 20.49], [-3.2, 6.38, 20.25], [-3.94, 8.86, 21.08], [0.64, 5.73, 21.19], [4.05, 6.08, 23.55], [-0.61, 9.03, 22.78], [-5.35, 7.09, 23.63], [3.6, 3.61, 23.11], [-2.87, 7.95, 24.99], [1.29, 4.54, 24.15], [-2.51, 4.03, 6.83], [-0.71, 0.81, 6.83], [-0.12, 9.69, 7.76], [3.34, 6.47, 7.76], [2.53, 9.05, 8.15], [-5.75, 5.83, 8.15], [-2.51, 5.73, 10.18], [-0.71, 2.51, 10.18], [0.03, 6.42, 10.78], [3.18, 9.64, 10.78], [2.53, 7.13, 11.5], [0.69, 10.35, 11.5], [-2.53, 3.91, 13.35], [-0.69, 0.69, 13.35], [-0.0, 9.66, 14.04], [3.22, 6.44, 14.04], [2.53, 8.98, 14.72], [-5.76, 5.76, 14.72], [-2.53, 5.76, 16.57], [-0.69, 2.53, 16.57], [0.0, 6.44, 17.26], [-3.22, 3.22, 17.26], [2.53, 7.13, 17.94], [0.69, 10.35, 17.94], [-2.48, 3.85, 19.9], [-0.63, 0.63, 19.89], [-0.05, 9.65, 20.42], [3.21, 6.54, 20.5], [2.47, 9.02, 21.29], [-5.59, 5.76, 21.28], [-2.24, 4.68, 24.92], [-0.56, 2.43, 23.06], [-0.49, 6.57, 23.36], [3.45, 8.6, 23.74], [1.11, 7.81, 25.13], [0.69, 11.34, 25.0], [2.04, 6.72, 39.25], [-3.63, 9.16, 39.25], [-1.52, 10.27, 38.49], [-0.07, 5.61, 38.5], [0.81, 3.11, 37.79], [2.43, 4.72, 37.79], [-2.41, 6.33, 37.97], [-0.8, 7.94, 37.96], [1.41, 7.34, 36.97], [-3.0, 8.53, 36.97], [4.29, 4.46, 36.2], [0.55, 4.98, 36.2], [-0.46, 9.21, 35.75], [-1.14, 6.67, 35.75], [2.11, 3.42, 35.15], [2.74, 6.01, 35.15], [-2.66, 8.19, 34.61], [1.06, 7.68, 34.61], [0.16, 5.37, 33.76], [-1.76, 10.51, 33.76], [-0.8, 7.94, 33.06], [-2.41, 6.33, 33.06], [2.42, 4.72, 33.06], [0.81, 3.11, 33.06], [-3.37, 8.9, 32.35], [1.77, 6.98, 32.35], [-0.53, 6.06, 31.47], [-1.06, 9.81, 31.47], [1.14, 4.39, 30.95], [3.71, 5.05, 30.95], [0.49, 8.26, 30.47], [-2.08, 7.61, 30.47], [2.16, 6.61, 29.9], [2.7, 2.82, 29.91], [-1.45, 10.2, 29.08], [-0.15, 5.68, 29.1], [0.82, 3.1, 28.36], [2.43, 4.71, 28.39], [-2.4, 6.31, 28.38], [-0.79, 7.93, 28.39], [1.46, 7.31, 27.55], [-3.02, 8.52, 27.55], [4.27, 4.45, 26.83], [0.56, 5.01, 26.87], [-0.49, 9.25, 26.36], [-1.12, 6.67, 26.34], [2.18, 3.36, 26.0], [2.73, 5.96, 25.76], [-1.18, 3.5, 39.25], [-0.41, 12.38, 39.25], [-4.74, 7.05, 38.49], [3.15, 8.83, 38.5], [4.03, 6.33, 37.79], [-0.8, 1.5, 37.79], [0.81, 9.55, 37.97], [-4.02, 4.72, 37.96], [-1.81, 4.12, 36.97], [0.22, 11.75, 36.97], [1.07, 1.24, 36.2], [3.77, 8.2, 36.2], [-3.68, 5.99, 35.75], [2.08, 9.89, 35.75], [5.33, 6.64, 35.15], [-0.48, 2.79, 35.15], [0.56, 11.41, 34.61], [-2.16, 4.46, 34.61], [3.38, 8.59, 33.76], [-4.98, 7.29, 33.76], [-4.02, 4.72, 33.06], [0.81, 9.55, 33.06], [-0.8, 1.49, 33.06], [4.03, 6.33, 33.06], [-0.15, 12.12, 32.35], [-1.45, 3.76, 32.35], [2.69, 9.28, 31.47], [-4.29, 6.59, 31.47], [4.36, 7.62, 30.94], [0.48, 1.82, 30.94], [-2.73, 5.04, 30.47], [1.13, 10.84, 30.46], [-1.08, 3.39, 29.88], [5.91, 6.06, 29.88], [-4.69, 6.98, 29.04], [3.1, 8.88, 29.01], [4.02, 6.35, 28.32], [-0.82, 1.51, 28.34], [0.82, 9.55, 28.38], [-4.01, 4.71, 28.39], [-1.78, 4.12, 27.45], [0.19, 11.77, 27.5], [0.97, 1.26, 26.73], [3.85, 8.2, 26.68], [-3.76, 6.01, 26.36], [2.13, 9.86, 26.33], [5.32, 6.52, 25.77], [-0.4, 2.96, 25.61]], "relaxed_positions_A": [[3.93, 4.03, 6.83], [-0.71, 7.25, 6.83], [-0.12, 3.25, 7.76], [-3.1, 6.47, 7.76], [2.53, 2.61, 8.15], [0.69, 5.83, 8.15], [3.93, 5.73, 10.18], [-0.71, 8.95, 10.18], [-6.41, 6.42, 10.78], [3.18, 3.2, 10.78], [-3.91, 7.13, 11.5], [0.69, 3.91, 11.5], [3.91, 3.91, 13.35], [-0.69, 7.13, 13.35], [0.0, 3.22, 14.04], [-3.22, 6.44, 14.04], [2.53, 2.53, 14.72], [0.69, 5.76, 14.72], [3.91, 5.76, 16.57], [-0.69, 8.98, 16.57], [0.0, 0.0, 17.26], [3.22, 3.22, 17.26], [-3.91, 7.13, 17.94], [0.69, 3.91, 17.94], [3.87, 3.99, 19.79], [-0.69, 7.11, 19.7], [0.0, 3.2, 20.54], [-3.2, 6.42, 20.28], [-3.92, 8.93, 21.08], [0.64, 5.76, 21.19], [4.05, 6.1, 23.55], [-0.63, 9.04, 22.78], [-5.4, 7.08, 23.66], [3.58, 3.61, 23.24], [-2.91, 7.87, 24.95], [1.24, 4.53, 24.2], [-2.51, 4.03, 6.83], [-0.71, 0.81, 6.83], [-0.12, 9.69, 7.76], [3.34, 6.47, 7.76], [2.53, 9.05, 8.15], [-5.75, 5.83, 8.15], [-2.51, 5.73, 10.18], [-0.71, 2.51, 10.18], [0.03, 6.42, 10.78], [3.18, 9.64, 10.78], [2.53, 7.13, 11.5], [0.69, 10.35, 11.5], [-2.53, 3.91, 13.35], [-0.69, 0.69, 13.35], [0.0, 9.66, 14.04], [3.22, 6.44, 14.04], [2.53, 8.98, 14.72], [-5.76, 5.76, 14.72], [-2.53, 5.76, 16.57], [-0.69, 2.53, 16.57], [0.0, 6.44, 17.26], [-3.22, 3.22, 17.26], [2.53, 7.13, 17.94], [0.69, 10.35, 17.94], [-2.49, 3.88, 19.89], [-0.61, 0.65, 19.86], [-0.04, 9.66, 20.43], [3.25, 6.52, 20.59], [2.47, 9.02, 21.25], [-5.62, 5.76, 21.25], [-2.24, 4.66, 24.93], [-0.57, 2.42, 23.02], [-0.5, 6.57, 23.38], [3.44, 8.61, 23.74], [1.09, 7.78, 25.14], [0.69, 11.3, 24.98], [2.03, 6.7, 39.32], [-3.64, 9.15, 39.31], [-1.52, 10.26, 38.56], [-0.07, 5.59, 38.56], [0.81, 3.09, 37.85], [2.42, 4.71, 37.86], [-2.41, 6.31, 38.03], [-0.8, 7.92, 38.03], [1.41, 7.33, 37.03], [-3.01, 8.51, 37.03], [4.29, 4.44, 36.26], [0.55, 4.96, 36.26], [-0.46, 9.19, 35.81], [-1.14, 6.65, 35.81], [2.1, 3.4, 35.22], [2.74, 6.0, 35.22], [-2.66, 8.17, 34.67], [1.06, 7.67, 34.67], [0.16, 5.35, 33.83], [-1.76, 10.49, 33.83], [-0.8, 7.92, 33.12], [-2.41, 6.31, 33.12], [2.42, 4.7, 33.12], [0.81, 3.09, 33.12], [-3.37, 8.88, 32.41], [1.77, 6.96, 32.41], [-0.54, 6.04, 31.54], [-1.07, 9.8, 31.54], [1.14, 4.37, 31.01], [3.7, 5.03, 31.01], [0.48, 8.25, 30.5], [-2.08, 7.59, 30.49], [2.15, 6.6, 29.95], [2.69, 2.8, 29.95], [-1.44, 10.16, 29.13], [-0.16, 5.68, 29.15], [0.81, 3.08, 28.42], [2.43, 4.69, 28.45], [-2.4, 6.3, 28.4], [-0.8, 7.92, 28.39], [1.45, 7.29, 27.58], [-3.04, 8.51, 27.58], [4.26, 4.42, 26.86], [0.56, 4.98, 26.9], [-0.47, 9.26, 26.38], [-1.14, 6.66, 26.35], [2.17, 3.32, 26.05], [2.73, 5.94, 25.81], [-1.19, 3.48, 39.32], [-0.42, 12.37, 39.31], [-4.74, 7.04, 38.56], [3.15, 8.81, 38.56], [4.03, 6.31, 37.85], [-0.8, 1.49, 37.86], [0.81, 9.53, 38.03], [-4.02, 4.7, 38.03], [-1.81, 4.11, 37.03], [0.21, 11.73, 37.03], [1.07, 1.22, 36.26], [3.77, 8.18, 36.26], [-3.68, 5.97, 35.81], [2.08, 9.87, 35.81], [5.33, 6.63, 35.22], [-0.49, 2.78, 35.22], [0.56, 11.39, 34.67], [-2.16, 4.45, 34.67], [3.38, 8.57, 33.83], [-4.98, 7.27, 33.83], [-4.02, 4.7, 33.12], [0.81, 9.53, 33.12], [-0.8, 1.48, 33.12], [4.03, 6.31, 33.12], [-0.15, 12.1, 32.41], [-1.45, 3.74, 32.41], [2.68, 9.26, 31.54], [-4.29, 6.58, 31.54], [4.36, 7.6, 31.0], [0.47, 1.81, 31.01], [-2.74, 5.03, 30.5], [1.13, 10.82, 30.49], [-1.08, 3.37, 29.94], [5.91, 6.04, 29.93], [-4.67, 6.95, 29.09], [3.08, 8.88, 29.07], [4.02, 6.32, 28.39], [-0.82, 1.49, 28.41], [0.82, 9.53, 28.4], [-4.01, 4.69, 28.42], [-1.77, 4.09, 27.5], [0.17, 11.77, 27.55], [0.96, 1.24, 26.79], [3.83, 8.18, 26.73], [-3.78, 5.98, 26.42], [2.13, 9.86, 26.37], [5.34, 6.49, 25.85], [-0.42, 2.92, 25.69]], "largest_force_eV_per_A": 0.034}, "notes_on_the_results": {"warnings": ["The joined cell has rearranged, moving an atom of Se in MgSe₂ by 2.2 Å, and another search could end elsewhere.", "The crystals have begun to react or mix, and the values include that. These atoms have lost at least half of their shortest bonds to their own crystal, and are bonded to the other: 2 Se of MgSe₂ (from Se to V)."]}, "run_times": ["structure search with the learned potential PET-MAD and D3 (168 atoms): 371 s on 16 vCPUs (Intel Xeon).", "r²SCAN+rVV10 potentials and edges of a bulk crystal in our DFT code (12 atoms): 12 s on 16 vCPUs (Intel Xeon).", "HSE06 band edges of a bulk crystal in our DFT code (12 atoms): 14 s on 16 vCPUs (AMD EPYC).", "r²SCAN+rVV10 relaxation of a slab in our DFT code, 5 runs (72 to 168 atoms): 94 to 1,038 s each on 16 vCPUs (Intel Xeon).", "r²SCAN+rVV10 single point of a slab in our DFT code, 5 runs (72 to 168 atoms): 85 to 575 s each on 16 vCPUs (Intel Xeon)."]}